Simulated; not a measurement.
{"formula": "Hf5Ti5Si6", "space_group": "Amm2", "property": "orbital make-up of the electronic states", "method": {"name": "r²SCAN, with Löwdin's projections of the states", "program": "our DFT code", "known_error": "In our tests on 61 crystals, our DFT code and VASP agreed within 0.05 eV on a centre and 1 point on a share nine times in ten, but another choice of orbitals often changes a share by 10 to 60% of itself, and typically moves a centre by 0.1 eV, or by 0.3 for an early metal's d and 0.7 for a metal's p."}, "notes": ["Our DFT code projects the states on free atoms' orbitals, made orthogonal by Löwdin's method, and our own script averages over energy, so counts and shares are approximate.", "A shell's centre is the mean energy of the middle 80% of its filled states, over all its element's atoms, and its marks are the means around their 10% and 90% points. Its count includes its share of the bonds, so a formally empty shell has one too.", "Energies are from the Fermi level, and states are counted down to −17 eV. A shell may have gaps between its marks, so its centre is a mean and needn't be a level. Weight in a distant band can pull a mark far out, and the centre too.", "Densities of states are of both spins, and are converged to about 5%, except beside narrow peaks and in dips. Those at the Fermi level are averaged over about 0.1 eV, so beside a steep edge they take in its tail.", "The rest of the states lies in shells that aren't named, such as most elements' outer s, or in no orbital, as between the atoms. Most metals' empty p shells aren't projected on, so their neighbours' counts and shares take in part of that weight.", "These states are calculated without spin–orbit coupling, which would split Hf 5d."], "values": {"filled_shells": {"Hf 5d": {"electrons_per_atom": 3.2, "centre_eV": -2.24, "lower_mark_eV": -6.2, "upper_mark_eV": -0.6}, "Ti 3d": {"electrons_per_atom": 3.0, "centre_eV": -1.62, "lower_mark_eV": -4.8, "upper_mark_eV": -0.3}, "Si 3p": {"electrons_per_atom": 3.1, "centre_eV": -3.12, "lower_mark_eV": -5.6, "upper_mark_eV": -1.5}}, "states_at_the_fermi_level_per_eV_per_atom": 0.42, "mean_states_per_eV_per_atom_in_ranges_from_the_fermi_level": {"−1.5 to 0 eV": 0.7, "−0.3 to 0 eV": 0.49, "0 to 0.3 eV": 0.5, "0 to 1.5 eV": 0.65}, "shares_at_the_fermi_level_percent": {"Ti 3d": 61, "Hf 5d": 28, "Si 3p": 5, "the rest": 6}, "states_at_the_fermi_level_per_eV_per_atom_of_its_element": {"Hf 5d": 0.37, "Ti 3d": 0.81, "Si 3p": 0.052}}, "structure": {"cell": {"a": 5.239, "b": 13.206, "c": 7.716}, "sites": [["Hf", "2a", 0, 0, 0], ["Hf", "4d", 0, 0.1233, 0.378], ["Hf", "4e", 0.5, 0.1245, 0.1291], ["Ti", "2b", 0.5, 0, 0.5138], ["Ti", "8f", 0.2502, 0.1672, 0.7542], ["Si", "2a", 0, 0, 0.6509], ["Si", "2b", 0.5, 0, 0.8532], ["Si", "4d", 0, 0.1992, 0.055], ["Si", "4e", 0.5, 0.1953, 0.4541]], "relaxed_in": "r²SCAN", "starting_structure": "a guess, made by putting other elements into another crystal's structure, and relaxing or resizing it with learned potentials"}, "ground_state": {"method": "r²SCAN", "program": "our DFT code", "energy_above_hull_meV_per_atom": 3, "magnetic_order": "none"}, "notes_on_the_results": {"notes": ["Within 1.5 eV of the Fermi level the density of states, per eV and atom and averaged over about 0.1 eV, is highest (1.09) at −1.25 eV. It stays above half of that from −2.18 to −0.33 eV, which reaches beyond those 1.5 eV. Within 1.5 eV of the Fermi level it is lowest (0.42) at the Fermi level."]}, "run_times": {"this_property": ["Our DFT code, r²SCAN single point with density of states (16 atoms, 252 k-points, 1,300-point k-mesh for the density of states): 84 s on 16 vCPUs (AMD EPYC)."]}}